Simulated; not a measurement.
{"formula": "ScAuAs2", "space_group": "P4/nmm", "property": "plasma frequency and Fermi velocity", "method": {"name": "r²SCAN", "program": "The DFT code and BoltzTraP2 26.3.1", "known_error": "In our tests on 28 metals, its plasma frequencies missed the measured ones by 13% in the median and were mostly too high, most of all in the magnets Fe and FeSn, at 1.7 and 2.6 times the measured."}, "notes": ["BoltzTraP2 interpolated the bands from 5950 irreducible k-points. The sums over the Fermi surface are at 300 K, without spin–orbit coupling. The plasma frequency is Drude's, unscreened. All electrons are taken to have one mean free path λ, which isn't calculated. Correlations that make electrons heavier are left out."], "caution": "The crystal's structure or ground state is in some doubt; see the notes after the results.", "structure": {"origin_choice": 2, "cell": {"a": 3.875, "c": 9.96}, "sites": [["Sc", "2c", 0.25, 0.25, 0.2771], ["Au", "2a", 0.75, 0.25, 0], ["As", "2b", 0.75, 0.25, 0.5], ["As", "2c", 0.25, 0.25, 0.7952]], "relaxed_in": "r²SCAN", "starting_structure": "a guess, made by putting other elements into a known structure and scaling its cell"}, "values": {"plasma_frequency_eV": 4.96, "rms_fermi_velocity_1e5_m_per_s": 7.44, "resistivity_times_mean_free_path_1e-16_ohm_m2": 17.5, "lowest_plasma_frequency_eV": 2.61, "highest_plasma_frequency_eV": 5.79, "resistivity_times_mean_free_path_along_best_axis_1e-16_ohm_m2": 13.7, "resistivity_times_mean_free_path_along_worst_axis_1e-16_ohm_m2": 39.6}, "ground_state": {"method": "r²SCAN", "program": "dft", "energy_above_hull_meV_per_atom": 169, "magnetic_order": "none"}, "notes_on_the_results": {"notes": ["The plasma frequency is 5.79 eV in the ab plane and 2.61 along c, with a root mean square of 4.96. On their own k-mesh, these sums have 0.32 states per eV and atom at the Fermi level.", "The resistivity times λ is 13.7 × 10⁻¹⁶ Ω m² in the ab plane and 39.6 along c, with a harmonic mean of 17.5.", "The remaining notes are on the crystal's structure and ground state.", "The crystal's relaxation moved far from the starting structure."]}, "run_times": {"this_property": ["r²SCAN single point with band energies, 2 runs (8 atoms, 294 k-points): 14 s (bands at 60 k-points) and 18 s (bands at 140 k-points) on 4 vCPUs (AMD EPYC).", "r²SCAN single point with band energies, 11 runs (8 atoms, 294 k-points): from 9 s (bands at 355 k-points) to 36 s (bands at 2,142 k-points) on 16 vCPUs (AMD EPYC), summing to 3.3 min.", "BoltzTraP2, band interpolation and Boltzmann transport, 5 runs (8 atoms, 4 bands): from 8 s (60 irreducible k-points) to 35 s (2,142 irreducible k-points) on 4 vCPUs (AMD EPYC), summing to 70 s.", "BoltzTraP2, band interpolation and Boltzmann transport (8 atoms, 4 bands, 5,950 irreducible k-points): 3.0 min on 32 vCPUs (AMD EPYC).", "Together these used 2.6 vCPU-hours."]}}